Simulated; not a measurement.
{"property": "nucleation of a metal on a surface: a small cluster, flat against heaped", "metal": "Ru", "atoms": 3, "substrate": "α-cristobalite SiO₂(101) with 4.9 single silanols per nm²", "series": ["Ru clusters on α-cristobalite SiO₂(101) with 4.9 single silanols per nm², by the number of atoms", "Clusters of 3 atoms on α-cristobalite SiO₂(101) with 4.9 single silanols per nm², by the metal", "Clusters of 3 Ru atoms, by the substrate"], "slab": "The slab was cut from the bulk crystal, with two sheets of tetrahedra. Its lowest layers are held at the bulk's places, and their cut bonds are capped with H. Its top was annealed with the learned potential PET-MAD-S 1.6, and r²SCAN+rVV10 then chose among several forms. Its cell has 112 atoms.", "method": "Plane-wave PAW DFT, with a dipole correction, a 2×2 k-mesh and 0.03 eV of Gaussian smearing, from which the energies are extrapolated to none. r²SCAN+rVV10 (cutoff 570 eV) chose the structures. PBEsol (510 eV) and rev-vdW-DF2 (510 eV) relaxed those again wherever they give a value, with no wider search. All are on r²SCAN+rVV10's lattice. In the DFT code each final energy had a search for lower electronic states with collinear spins, which doesn't try every magnetic order. There is no spin–orbit, zero-point or thermal term, and no vibrations were calculated. The free atom is in each method's lowest state, which needn't be the real atom's.", "search": "The learned potentials PET-MAD-S v1.6.0 and PET-OMat-S v1.0.0 (with D3) and a third one relaxed 410 random, grown and altered starts, and any that split or came within 4.3 Å of its periodic image was dropped. r²SCAN+rVV10 at 450 eV on a 1×1 k-mesh shifted off Γ began to relax 19 of their low structures, and went on with 9, of which 4 had the full settings. A potential also chose some of the relaxations' steps, but every structure here ends on DFT's own forces (at most 0.06 eV/Å, or 0.08 in the other relaxed methods).", "definitions": "A cluster is heaped if an atom sits on top of others, or stands over 1.2 Å above one and clearly further from the slab, so an upright one counts. Any other is called flat, and can be tilted, puckered or even three-dimensional. Either may be a saddle. One under which a bond of the slab has parted counts apart, as reacted. Reactions, alloying and defects weren't searched for. But for their difference, the energies are of the lower of flat and heaped, and a positive binding is a gain.", "known_errors": "This method missed our own marks against measurements. In r²SCAN+rVV10, dimers' binding on metals had a median error of 47% (0.09 eV; always guessing the measured median gives 34%), too strong in 6 of 14, with the right sign in 10 of 11 changes over 0.1 eV. Lone atoms' binding, nearly all on metals, had a median error of 26% (0.53 eV; always guessing the measured median gives 15%), too strong in 21 of 26, with the right sign in 48 of 62 changes over 0.1 eV. Whether the flat cluster of six is the lower gave the observed wetting in 50 of 59 pairs, and wrongly said 'wets' in 9 and 'does not wet' in 0, while guessing that metals alone are wetted gets 50. No nitride, silica or passivated face was among these. A search of twice the effort from another seed, on 25 random pairs of this sort, ended over 0.1 eV lower for 8 of 129 structures and as much higher for 1 (by at most 1.2 eV, or 11% of that one's binding against free atoms). It found 6 forms that the first hadn't, and missed 3. With a denser mesh (and a metal one layer thicker) or a wider sheet, the binding per atom of 12 clusters of four against free atoms moved by at most 0.09 eV (2%). Heaped less flat moved by at most 0.11 eV (10% of its mean size), but for one case whose new search missed the lowest heap, by 2.0 eV.", "doubts": ["Some of these results are doubtful; see the notes after them."], "note": "Its flat form's atoms differ in height by 1.3 Å, so that form isn't a level layer.", "energies_eV": {"heaped less flat, for the whole cluster (positive if flat is lower)": {"r²SCAN+rVV10": -0.27, "PBEsol": 0.1}, "binding per atom, against lone adatoms": {"r²SCAN+rVV10": 1.97, "PBEsol": 2.22, "rev-vdW-DF2": 2.23}, "binding of the last atom, against a lone adatom": {"r²SCAN+rVV10": 3.36, "PBEsol": 3.65, "rev-vdW-DF2": 3.52}, "energy per atom over the bulk metal": {"r²SCAN+rVV10": 3.94, "PBEsol": 4.31, "rev-vdW-DF2": 4.06}, "binding per atom, against free atoms": {"r²SCAN+rVV10": 2.73, "PBEsol": 3.46, "rev-vdW-DF2": 3.1}}, "agreement_on_the_sign": {"heaped less flat, for the whole cluster (positive if flat is lower)": "the methods disagree", "binding per atom, against lone adatoms": "all 3 methods agree"}, "changes_of_form": ["In rev-vdW-DF2 the flat cluster became heaped."], "reacted_over_the_lowest_intact_in_r²SCAN+rVV10_eV": -1.09, "structures_in_r²SCAN+rVV10": {"surface_cell_ang": [[12.86, 0.0], [-2.05, 12.69]], "flat": {"shape": "planar", "raised_atoms": 0, "distances_between_neighbours_ang": [2.31, 2.32, 2.41], "each_atom's_nearest_in_the_slab_ang": ["O 2.30", "O 2.14, Si 2.32", "O 2.32, H 2.53"], "heights_over_the_clean_slab's_highest_atom_but_H_ang": [1.73, 0.45, 1.33], "largest_move_of_a_slab_atom_but_H_ang": 1.0, "bader_charge_e": 0.24, "atoms'_Hirshfeld_moments_muB": [2.4, 1.3, 2.2], "moment_of_the_cell_muB": 6.0, "highest_filled_and_lowest_empty_level_on_the_mesh_from_the_vacuum_eV": [-4.43, -3.6], "binding_within_the_cluster_lifted_off_and_frozen_eV": 6.57, "binding_of_that_frozen_cluster_to_the_slab_eV": 1.36, "distance_to_its_periodic_image_ang": 10.6, "atoms_from_its_middle_ang": ["Ru -1.19 -0.05 0.56", "Ru 0.35 1.12 -0.72", "Ru 0.84 -1.07 0.16"], "nearest_slab_atoms_ang": ["O -0.01 2.25 -2.51", "O -2.45 -0.07 -1.36", "Si -1.34 1.00 -2.30", "O 2.23 -2.49 -1.05", "H -0.89 -2.56 -0.94", "H -2.38 -1.01 -1.61", "H 2.31 -3.44 -0.91", "O 1.27 -1.05 -3.00", "Si 2.54 -1.92 -2.57", "O -1.05 0.00 -3.58"]}, "heaped": {"shape": "planar", "raised_atoms": 1, "distances_between_neighbours_ang": [2.33, 2.39, 2.41], "each_atom's_nearest_in_the_slab_ang": ["H 2.78", "O 2.40, H 2.59, H 2.63", "O 2.39"], "heights_over_the_clean_slab's_highest_atom_but_H_ang": [2.58, 0.72, 1.02], "largest_move_of_a_slab_atom_but_H_ang": 0.55, "bader_charge_e": 0.14, "atoms'_Hirshfeld_moments_muB": [2.7, 2.4, 2.7], "moment_of_the_cell_muB": 8.0, "highest_filled_and_lowest_empty_level_on_the_mesh_from_the_vacuum_eV": [-3.61, -2.89], "binding_within_the_cluster_lifted_off_and_frozen_eV": 6.56, "binding_of_that_frozen_cluster_to_the_slab_eV": 1.63, "distance_to_its_periodic_image_ang": 10.5, "atoms_from_its_middle_ang": ["Ru 0.32 0.65 1.14", "Ru 1.02 -0.56 -0.72", "Ru -1.33 -0.09 -0.42"], "nearest_slab_atoms_ang": ["O -3.53 -0.32 -1.31", "O 1.40 -1.84 -2.72", "H 1.42 1.97 -1.04", "H -0.18 -2.90 -0.61", "O -2.30 1.30 -2.79", "H -4.10 -1.07 -1.10", "O 2.57 0.45 -3.32", "Si 0.11 -2.86 -2.78", "O -0.14 -3.55 -1.34", "Si -3.57 0.30 -2.84", "O 1.81 2.52 -1.77", "Si 2.43 -1.10 -3.75"]}, "reacted": {"shape": "planar", "distances_between_neighbours_ang": [2.29, 2.34, 2.35], "each_atom's_nearest_in_the_slab_ang": ["O 1.95", "H 1.58, O 2.24", "H 2.65, H 2.74"], "heights_over_the_clean_slab's_highest_atom_but_H_ang": [1.34, 1.14, 2.56], "slab_bonds_parted": {"H–O": 1}, "largest_move_of_a_slab_atom_but_H_ang": 0.5, "bader_charge_e": 0.87, "atoms'_Hirshfeld_moments_muB": [1.8, 1.4, 2.7], "moment_of_the_cell_muB": 6.0, "highest_filled_and_lowest_empty_level_on_the_mesh_from_the_vacuum_eV": [-4.82, -3.52], "distance_to_its_periodic_image_ang": 10.7, "atoms_from_its_middle_ang": ["Ru 0.73 1.07 -0.34", "Ru 0.31 -1.18 -0.54", "Ru -1.04 0.11 0.88"], "nearest_slab_atoms_ang": ["H 1.06 -1.65 0.76", "O 1.81 2.24 -1.47", "O 1.99 -1.74 -1.90", "H -1.30 1.47 -1.37", "H 2.89 -1.55 -1.60", "O -1.99 1.80 -2.02", "Si 1.90 2.78 -2.95", "O -1.16 -0.35 -3.43", "O 0.21 -2.50 -3.65"]}}, "lone_adatom": {"binding_against_the_free_atom_eV": {"r²SCAN+rVV10": 0.76, "PBEsol": 1.25, "rev-vdW-DF2": 0.87}, "in_r²SCAN+rVV10": {"each_atom's_nearest_in_the_slab_ang": ["H 2.09, O 2.15, O 2.22"], "heights_over_the_clean_slab's_highest_atom_but_H_ang": [0.31], "largest_move_of_a_slab_atom_but_H_ang": 0.51, "bader_charge_e": 0.16, "atoms'_Hirshfeld_moments_muB": [1.9], "moment_of_the_cell_muB": 2.0, "highest_filled_and_lowest_empty_level_on_the_mesh_from_the_vacuum_eV": [-3.61, -1.99]}}, "free_atom's_unpaired_electrons": {"r²SCAN+rVV10": 4.0, "PBEsol": 4.0, "rev-vdW-DF2": 4.0, "HSE06+D3(BJ)": 4.0}, "bulk_metal_cohesive_energy_eV": {"r²SCAN+rVV10": 6.67, "PBEsol": 7.77, "rev-vdW-DF2": 7.16}, "clean_slab_in_r²SCAN+rVV10": {"band_edges_from_the_vacuum_on_a_2x2_mesh_through_Gamma_eV": [-8.31, -1.59]}, "other_runs": "Those of the lone adatom, the clean slab and the other references are in this pair's record of two atoms, and each smaller cluster's in its own.", "notes_on_the_results": {"doubts": ["Under the lone adatom, a slab atom over 4.5 Å away moved by 1.4 Å, so its energy may include a change of the surface itself.", "Under the heaped cluster, a slab atom over 4.5 Å away moved by 1.4 Å, so its energy may include a change of the surface itself.", "With 1, 2 and 3 Ru a reacted structure lies lower in r²SCAN+rVV10, so the intact ones that the energies use are only metastable."]}, "run_times": ["relaxations with a learned potential, and not DFT, 4 runs (115 atoms): 1 to 22 s each on one shared H100.", "search for a cluster's structures on the learned potential PET-MAD-S v1.6.0 (115 atoms): 1,465 s on 8 vCPUs (AMD EPYC).", "search for a cluster's structures on the learned potential PET-OMat-S v1.0.0 (115 atoms): 1,106 s on 8 vCPUs (AMD EPYC).", "r²SCAN+rVV10 points of a first look at a cluster, in the DFT code, 12 runs (115 atoms): 273 to 495 s each on 8 vCPUs (AMD EPYC).", "r²SCAN+rVV10 points of a first look at a cluster (first steps chosen on PET-MAD-S v1.6.0, corrected to them), in the DFT code, 3 runs (115 atoms): 403 to 661 s each on 8 vCPUs (AMD EPYC, Intel Xeon).", "r²SCAN+rVV10 points of a first look at a cluster (first steps chosen on PET-OMat-S v1.0.0, corrected to them), in the DFT code, 4 runs (115 atoms): 355 to 692 s each on 8 vCPUs (AMD EPYC, Intel Xeon).", "r²SCAN+rVV10 points that relax a cluster, in the DFT code, 8 runs (115 atoms): 168 to 292 s each on 8 vCPUs (AMD EPYC, Intel Xeon).", "r²SCAN+rVV10 points that relax a cluster (first steps chosen on PET-OMat-S v1.0.0, corrected to them), in the DFT code (115 atoms): 469 s on 8 vCPUs (AMD EPYC).", "r²SCAN+rVV10 points that relax a cluster, with the search for lower states, in the DFT code, 4 runs (115 atoms): 725 to 938 s each on 16 vCPUs (AMD EPYC).", "PBEsol points that relax a cluster, with the search for lower states, in the DFT code, 2 runs (115 atoms): 493 to 618 s each on 16 vCPUs (AMD EPYC).", "rev-vdW-DF2 points that relax a cluster, with the search for lower states, in the DFT code, 3 runs (115 atoms): 298 to 1,413 s each on 16 vCPUs (AMD EPYC).", "r²SCAN+rVV10 single points of a cluster lifted off its slab, with the search for lower states, in the DFT code, 2 runs (3 atoms): 219 to 270 s each on 8 vCPUs (AMD EPYC)."]}